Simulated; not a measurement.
{"series": "Covers on the 0.77 nm (100) film of Ir (fcc)", "what_changes": "the element on its upper face, at 6.7 atoms per nm²", "about": "These values are gathered from the members' own records, and the series may have further members that aren't given here. A pair of members is compared in the methods that have both. The methods disagree on it if two put it in opposite orders, each by more than any stated margin, and it's otherwise too close to tell if one is within that margin. Signs are counted likewise. A percentage is null where the mean size is within the margin. Agreement between methods doesn't show that they're right.", "quantities": [{"quantity": "the change in the ballistic conductance along [011], in % of the bare film's", "methods_and_checks": ["Plane-wave DFT in VASP, for perfect, free-standing cuts through the crystal, relaxed in r²SCAN, and scaled to each other method's lattice. The cover has one atom in every 2 repeats of the bare film, or 6.7 per nm². It's perfectly ordered, so it changes the bands but scatters nothing. Its atoms lie 3.9 Å apart, in rows that are 3.9 Å apart and run at 45° to [011] and 0° to [001]. PBEsol+SOC has spin–orbit coupling. Sizes are nominal. The ballistic conductance counts the open channels at 300 K, and isn't a resistivity. It hasn't been checked against measurements."], "members": [{"member": "Cl", "r²SCAN": -38.0, "PBEsol": -36.0, "RPBE": -37.0, "PBEsol+SOC": -29.0}, {"member": "F", "r²SCAN": -36.0, "PBEsol": -35.0, "RPBE": -36.0, "PBEsol+SOC": -31.0}, {"member": "H", "r²SCAN": -23.0, "PBEsol": -22.0, "RPBE": -22.0, "PBEsol+SOC": -18.0}, {"member": "N", "r²SCAN": -48.0, "PBEsol": -47.0, "RPBE": -47.0, "PBEsol+SOC": -35.0}, {"member": "O", "r²SCAN": -43.0, "PBEsol": -42.0, "RPBE": -43.0, "PBEsol+SOC": -36.0}], "agreement": {"margin": 3.0, "all methods": {"on_each_member's_sign": {"agree": 5, "disagree": 0}, "on_each_pair's_order": {"agree": 8, "disagree": 0, "too_close_to_tell": 2}}, "PBEsol against r²SCAN": {"on_each_member's_sign": {"agree": 5, "disagree": 0}, "on_each_pair's_order": {"agree": 9, "disagree": 0, "too_close_to_tell": 1}, "mean_difference": 1.2, "mean_absolute_difference_as_percent_of_the_mean_size": 3.2, "mean_absolute_difference_in_changes_between_members_as_percent_of_their_mean_size": 3.5}, "RPBE against r²SCAN": {"on_each_member's_sign": {"agree": 5, "disagree": 0}, "on_each_pair's_order": {"agree": 9, "disagree": 0, "too_close_to_tell": 1}, "mean_difference": 0.6, "mean_absolute_difference_as_percent_of_the_mean_size": 1.6, "mean_absolute_difference_in_changes_between_members_as_percent_of_their_mean_size": 5.3}, "PBEsol+SOC against r²SCAN": {"on_each_member's_sign": {"agree": 5, "disagree": 0}, "on_each_pair's_order": {"agree": 8, "disagree": 0, "too_close_to_tell": 2}, "mean_difference": 7.8, "mean_absolute_difference_as_percent_of_the_mean_size": 20.7, "mean_absolute_difference_in_changes_between_members_as_percent_of_their_mean_size": 35.1}}}, {"quantity": "the change in the ballistic conductance along [001], in % of the bare film's", "methods_and_checks": ["Plane-wave DFT in VASP, for perfect, free-standing cuts through the crystal, relaxed in r²SCAN, and scaled to each other method's lattice. The cover has one atom in every 2 repeats of the bare film, or 6.7 per nm². It's perfectly ordered, so it changes the bands but scatters nothing. Its atoms lie 3.9 Å apart, in rows that are 3.9 Å apart and run at 45° to [011] and 0° to [001]. PBEsol+SOC has spin–orbit coupling. Sizes are nominal. The ballistic conductance counts the open channels at 300 K, and isn't a resistivity. It hasn't been checked against measurements."], "members": [{"member": "Cl", "r²SCAN": -35.0, "PBEsol": -33.0, "RPBE": -34.0, "PBEsol+SOC": -26.0}, {"member": "F", "r²SCAN": -32.0, "PBEsol": -31.0, "RPBE": -32.0, "PBEsol+SOC": -26.0}, {"member": "H", "r²SCAN": -21.0, "PBEsol": -21.0, "RPBE": -21.0, "PBEsol+SOC": -15.0}, {"member": "N", "r²SCAN": -43.0, "PBEsol": -42.0, "RPBE": -42.0, "PBEsol+SOC": -32.0}, {"member": "O", "r²SCAN": -36.0, "PBEsol": -34.0, "RPBE": -35.0, "PBEsol+SOC": -34.0}], "agreement": {"margin": 3.0, "all methods": {"on_each_member's_sign": {"agree": 5, "disagree": 0}, "on_each_pair's_order": {"agree": 6, "disagree": 0, "too_close_to_tell": 4}}, "PBEsol against r²SCAN": {"on_each_member's_sign": {"agree": 5, "disagree": 0}, "on_each_pair's_order": {"agree": 7, "disagree": 0, "too_close_to_tell": 3}, "mean_difference": 1.2, "mean_absolute_difference_as_percent_of_the_mean_size": 3.6, "mean_absolute_difference_in_changes_between_members_as_percent_of_their_mean_size": 10.4}, "RPBE against r²SCAN": {"on_each_member's_sign": {"agree": 5, "disagree": 0}, "on_each_pair's_order": {"agree": 7, "disagree": 0, "too_close_to_tell": 3}, "mean_difference": 0.6, "mean_absolute_difference_as_percent_of_the_mean_size": 1.8, "mean_absolute_difference_in_changes_between_members_as_percent_of_their_mean_size": 6.2}, "PBEsol+SOC against r²SCAN": {"on_each_member's_sign": {"agree": 5, "disagree": 0}, "on_each_pair's_order": {"agree": 7, "disagree": 0, "too_close_to_tell": 3}, "mean_difference": 6.8, "mean_absolute_difference_as_percent_of_the_mean_size": 20.4, "mean_absolute_difference_in_changes_between_members_as_percent_of_their_mean_size": 43.8}}}]}